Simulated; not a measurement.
{"material": "P4/mmm TaRu(101) on Fm-3m ZrO₂(111)", "family": "metals on semiconductors and insulators", "design": {"substrate": "ZrO2 Fm-3m", "film": "TaRu", "fit": 1}, "method": "One abrupt interface between two stoichiometric slabs in vacuum, at 0 K, with the film strained to the substrate. Indices are on the axes of each space group's standard setting. Each crystal was relaxed beforehand in r²SCAN+rVV10 in VASP. The learned potential PET-MAD ranked its faces and endings, and with D3 chose the arrangement, and but for magnetic metals and some other magnets set the film's thinning and inner displacements and each slab's far face, which DFT holds as they are. r²SCAN+rVV10 in our DFT code (PAW, 480 eV, dipole correction) relaxed up to 6 Å on each side of the interface, and the same atoms of each slab alone, for up to three pairs of endings. The values are those of the pair with the highest work of separation less the cost of its two cuts, which is the potential's less what the bare slabs gain in DFT. Band edges are those of the unstrained bulk crystals in HSE06, plus any spin–orbit shift from r²SCAN in VASP, lined up by the atoms' potentials in each slab's middle, and followed to the interface along any field there.", "check_against_measurements": {"summary": "The barriers were compared with published measurements on 249 pairs, whatever face was measured and with a pair's two barriers related by its measured gap, and were 0.45 eV off for electrons and 0.53 for holes (root mean square), with the largest misses on wide gaps. Their differences between two substrates under one metal beat predicting none, though for electrons only narrowly without the gaps of over 5 eV, but those between two metals on one substrate didn't: they were 0.44 eV off against 0.38, though 70% of those measured at 0.2 eV or more had the right sign. The works were compared with those of 62 pairs, mostly from liquid drops on ceramics or glass and then raised by 28% (the median by which the solid metals' calculated surface energies exceed their liquids' measured surface tensions), and were 0.76 J/m² too high on average, most of all on nitrides, SiC and diamond, and their differences were worse than predicting none (1.04 against 0.54 J/m²). The dipole is unchecked. Where two metals' barriers were calculated to differ by 0.65 eV or more, the measured difference was typically a third of that, so a ranking of metals is the calculation's, and may not hold in real contacts. The 25 electron barriers that were calculated at 0.6 eV or less, with 1.5 eV or more for holes, were 0.5 eV too low on average. About a fifth of the library was added after this comparison: most of its magnets, ordered alloys and semimetals, every crystal of over 24 atoms, and those with Pr, Nd or a noble gas. Eleven electron barriers with those metals, seven of them Cr's, were then 0.77 eV off, or 0.43 without Cr on BN, which was 2.2 eV too low. Three more were stopped unfinished.", "properties": {"electron barrier": {"bar": "missed, with an error in a change of substrate of 0.63 eV, against a bar of 0.40 and 1.31 for predicting no change", "least_change_taken_as_resolved": "0.65 eV"}, "hole barrier": {"bar": "missed, with an error in a change of substrate of 0.80 eV, against a bar of 0.40 and 1.71 for predicting no change", "least_change_taken_as_resolved": "0.8 eV"}}, "failed": {"a barrier's change between two metals on one substrate": "an error of 0.44 eV, against a bar of 0.40 and 0.38 for predicting no change", "work of separation": "an error in a change of 1.04 J/m², against a bar of 0.45 and 0.54 for predicting no change"}}, "known_limit": "Against measurements of liquid metals on crystals with a gap, this method's works of separation did worse than predicting no change. They are those of ideal, clean faces, and can be many times the measured ones, above all on diamond, SiC and nitrides. Our DFT code often warns that a k-mesh, which is shifted off Γ, lacks the crystal's symmetry. For 107 bulk crystals with that warning, the HSE06 gaps were within 0.1 eV of VASP's. Its effect on the slabs is untested.", "warnings": ["Nothing tests how far the two crystals would react in time, or whether this interface could be grown. Other faces, endings or oxygen contents can give very different values."], "substrate": {"formula": "ZrO2", "space_group": "Fm-3m", "lattice_lengths_A": [5.081, 5.081, 5.081], "face": "(111)", "cells_in_the_ending": 1, "outer_planes_before_relaxing": "O, Zr at 0.7 Å, O at 1.5 Å, O at 2.9 Å", "on_the_relaxed_bare_face": "each element's outermost atom lies at a depth of 0.0 Å for O and 0.8 Å for Zr", "hse06_gap_eV": 5.0, "r2scan_rvv10_gap_without_spin_orbit_coupling_eV": 3.89, "spin_orbit_coupling_included": true, "bare_ionisation_energy_eV": 7.88, "bare_electron_affinity_eV": 2.88}, "film": {"formula": "TaRu", "space_group": "P4/mmm", "lattice_lengths_A": [3.042, 3.042, 3.378], "face": "(101)", "cells_in_the_ending": 1, "outer_planes_before_relaxing": "TaRu, TaRu at 2.3 Å", "on_the_relaxed_bare_face": "each element's outermost atom lies at a depth of 0.0 Å for Ta and 0.2 Å for Ru", "note": "The lattice lengths are the unstrained crystal's, and the bare levels the strained film's.", "bare_work_function_eV": 4.64}, "fit": "4 cells of TaRu(101) on 5 of ZrO₂(111), with [010] along [1-21], in 55.9 Å² and 153 atoms; the film is strained by +2.3% and −1.2% in the plane and −0.7% along its normal", "values": {"electron_barrier_eV": 1.27, "hole_barrier_eV": 3.73, "work_of_separation_J_per_m2": 2.35, "shortest_distance_across_A": 1.98, "interface_dipole_eV": 0.49}, "standard_errors": {}, "definitions": {"electron_barrier_eV": "The substrate's conduction edge less the Fermi level.", "hole_barrier_eV": "The Fermi level less the substrate's valence edge.", "work_of_separation_J_per_m2": "The energy to part the interface into two relaxed slabs, with the film still strained.", "shortest_distance_across_A": "The shortest distance between an atom of the substrate and one of the film.", "interface_dipole_eV": "How far joining raises the film's levels against the substrate's, from where a common vacuum level puts them."}, "search": ["the learned potential PET-MAD, with D3's dispersion, relaxed 32 placings, and has a work of separation of 2.67 J/m² for this one", "ZrO₂ ends, before relaxing and in one cell of its face, in O, Zr at 0.7 Å, O at 1.5 Å, O at 2.9 Å", "TaRu ends, before relaxing and in one cell of its face, in TaRu, TaRu at 2.3 Å"], "other_endings": [], "bonding": "shortest distance across 1.98 Å (Ta–O, the film's atom first); contacts within 1.17 times their covalent radii and 0.7 Å of both atoms' shortest: Ta–O 7.2 per nm² at 1.98–2.01 Å, Ru–Zr 8.9 per nm² at 2.88–3.67 Å", "structure": {"cell_A": [[0.0, 6.223, 0.0], [-8.982, -3.111, 0.0], [0.0, 0.0, 46.08]], "symbols": "O Zr O O Zr O O Zr O O Zr O O Zr O O Zr O O Zr O O Zr O O Zr O O Zr O O Zr O O Zr O O Zr O O Zr O O Zr O O Zr O O Zr O O Zr O O Zr O O Zr O O Zr O O Zr O O Zr O O Zr O O Zr O O Zr O O Zr O O Zr O O Zr O O Zr O O Zr O O Zr O O Zr O O Zr O O Zr O Ta Ru Ta Ru Ta Ru Ta Ru Ta Ru Ta Ru Ta Ru Ta Ru Ta Ru Ta Ru Ta Ru Ta Ru Ta Ru Ta Ru Ta Ru Ta Ru Ta Ru Ta Ru Ta Ru Ta Ru Ta Ru Ta Ru Ta Ru Ta Ru", "substrate_atoms": 105, "positions_from_the_learned_potential_A": [[-7.18, 2.07, 6.67], [-7.19, -0.01, 7.47], [-5.39, 1.04, 8.21], [-7.18, -0.0, 9.61], [-5.39, 1.03, 10.36], [-7.18, 2.07, 11.09], [-5.39, 1.04, 12.56], [-7.19, 2.07, 13.29], [-7.19, 0.0, 14.03], [-7.19, 2.07, 15.49], [-7.19, 0.0, 16.23], [-5.39, 1.04, 16.96], [-7.19, 0.0, 18.43], [-5.39, 1.04, 19.16], [-7.19, 2.07, 19.89], [-5.47, 1.12, 21.41], [-7.22, 2.08, 22.0], [-7.27, 0.02, 22.89], [-7.35, 1.99, 24.71], [-7.02, -0.08, 24.98], [-5.45, 1.01, 26.06], [-3.59, 2.07, 6.67], [-3.59, -0.01, 7.47], [-1.79, 1.04, 8.21], [-3.59, -0.0, 9.61], [-1.8, 1.03, 10.36], [-3.59, 2.07, 11.09], [-1.8, 1.04, 12.56], [-3.59, 2.07, 13.29], [-3.59, 0.0, 14.03], [-3.59, 2.07, 15.49], [-3.59, 0.0, 16.23], [-1.8, 1.04, 16.96], [-3.59, 0.0, 18.43], [-1.8, 1.04, 19.16], [-3.59, 2.07, 19.89], [-1.71, 1.12, 21.41], [-3.6, 2.0, 22.07], [-3.59, -0.04, 22.27], [-3.59, 1.71, 24.33], [-3.59, -0.16, 25.5], [-1.74, 1.02, 26.06], [-5.39, -1.04, 6.67], [-5.39, 3.1, 7.47], [-3.59, 4.15, 8.21], [-5.39, 3.11, 9.61], [-3.6, 4.15, 10.36], [-5.39, -1.04, 11.09], [-3.59, 4.15, 12.56], [-5.39, -1.04, 13.29], [-5.39, 3.11, 14.03], [-5.39, -1.04, 15.49], [-5.39, 3.11, 16.23], [-3.59, 4.15, 16.96], [-5.39, 3.11, 18.43], [-3.59, 4.15, 19.16], [-5.39, -1.04, 19.89], [-3.59, 3.99, 21.42], [-5.34, -1.04, 22.09], [-5.49, 3.13, 23.04], [-5.23, -0.57, 24.15], [-5.29, 2.85, 25.07], [-3.6, 4.02, 25.33], [-8.98, -1.04, 6.67], [-0.0, 6.21, 7.47], [-7.18, -2.08, 8.21], [-8.98, 3.11, 9.61], [-7.19, -2.08, 10.36], [-8.98, -1.04, 11.09], [-7.19, -2.07, 12.56], [0.0, 2.07, 13.29], [-0.0, 0.0, 14.03], [0.0, 2.07, 15.49], [-0.0, 0.0, 16.23], [-7.19, -2.07, 16.96], [-0.0, 0.0, 18.43], [-7.19, -2.07, 19.16], [0.0, 2.07, 19.89], [-7.18, -2.08, 21.36], [-8.94, -1.03, 22.0], [-8.89, 3.13, 22.89], [-8.82, -1.12, 24.71], [-0.16, 6.14, 24.99], [-6.3, -1.84, 26.04], [-1.79, 5.19, 6.67], [-1.8, 3.1, 7.47], [-8.98, 1.04, 8.21], [-1.8, 3.11, 9.61], [-0.0, 4.15, 10.36], [-1.8, 5.18, 11.09], [-0.0, 4.15, 12.56], [-1.8, 5.19, 13.29], [-1.8, 3.11, 14.03], [-1.8, 5.19, 15.49], [-1.8, 3.11, 16.23], [-0.0, 4.15, 16.96], [-1.8, 3.11, 18.43], [0.0, 4.15, 19.16], [-1.8, 5.19, 19.89], [-0.01, 4.15, 21.36], [-1.84, 5.19, 22.09], [-1.69, 3.13, 23.03], [-1.96, -0.58, 24.15], [-1.9, 2.86, 25.06], [-0.88, 4.38, 26.04], [-3.51, 4.34, 39.41], [-5.75, 2.78, 39.2], [-5.76, -1.89, 37.17], [-3.51, 2.78, 37.15], [-3.56, 4.33, 34.9], [-5.8, 2.78, 34.9], [-5.82, -1.89, 32.68], [-3.58, 2.78, 32.68], [-3.59, 4.31, 30.39], [-5.83, 2.77, 30.46], [-5.91, -1.91, 27.94], [-3.59, 2.79, 28.36], [-8.0, 1.22, 39.41], [-1.26, 2.78, 39.2], [-1.27, 4.33, 37.17], [-8.0, -0.33, 37.15], [-8.05, 1.22, 34.9], [-1.31, 2.78, 34.9], [-1.34, 4.33, 32.68], [-8.07, -0.33, 32.69], [-8.09, 1.22, 30.41], [-1.35, 2.77, 30.46], [-1.27, 4.32, 27.94], [-8.06, -0.32, 28.45], [-3.51, 1.22, 39.41], [-5.75, -0.33, 39.2], [-5.76, 1.22, 37.17], [-3.51, -0.33, 37.15], [-3.56, 1.22, 34.9], [-5.8, -0.33, 34.9], [-5.82, 1.22, 32.67], [-3.58, -0.33, 32.68], [-3.59, 1.23, 30.37], [-5.81, -0.33, 30.48], [-5.81, 1.21, 28.02], [-3.59, -0.39, 28.42], [-8.0, -1.89, 39.41], [-1.26, -0.33, 39.2], [-1.27, 1.22, 37.17], [-8.0, 2.78, 37.15], [-8.05, -1.89, 34.9], [-1.31, -0.33, 34.9], [-1.33, 1.22, 32.67], [-8.07, 2.78, 32.69], [-8.07, -1.89, 30.41], [-1.36, -0.33, 30.48], [-1.37, 1.21, 28.02], [-8.1, 2.8, 28.44]], "relaxed_positions_A": [[-7.18, 2.07, 6.67], [-7.19, -0.01, 7.47], [-5.39, 1.04, 8.21], [-7.18, -0.0, 9.61], [-5.39, 1.03, 10.36], [-7.18, 2.07, 11.09], [-5.39, 1.04, 12.56], [-7.19, 2.07, 13.29], [-7.19, 0.0, 14.03], [-7.19, 2.07, 15.49], [-7.19, 0.0, 16.23], [-5.39, 1.04, 16.96], [-7.19, 0.0, 18.43], [-5.39, 1.04, 19.16], [-7.19, 2.07, 19.89], [-5.48, 1.14, 21.39], [-7.22, 2.07, 22.05], [-7.28, 0.01, 22.86], [-7.34, 1.99, 24.63], [-7.02, -0.09, 25.0], [-5.46, 0.98, 26.06], [-3.59, 2.07, 6.67], [-3.59, -0.01, 7.47], [-1.79, 1.04, 8.21], [-3.59, -0.0, 9.61], [-1.8, 1.03, 10.36], [-3.59, 2.07, 11.09], [-1.8, 1.04, 12.56], [-3.59, 2.07, 13.29], [-3.59, 0.0, 14.03], [-3.59, 2.07, 15.49], [-3.59, 0.0, 16.23], [-1.8, 1.04, 16.96], [-3.59, 0.0, 18.43], [-1.8, 1.04, 19.16], [-3.59, 2.07, 19.89], [-1.71, 1.14, 21.39], [-3.59, 2.0, 22.11], [-3.59, -0.04, 22.17], [-3.59, 1.69, 24.33], [-3.59, -0.19, 25.49], [-1.73, 0.98, 26.06], [-5.39, -1.04, 6.67], [-5.39, 3.1, 7.47], [-3.59, 4.15, 8.21], [-5.39, 3.11, 9.61], [-3.6, 4.15, 10.36], [-5.39, -1.04, 11.09], [-3.59, 4.15, 12.56], [-5.39, -1.04, 13.29], [-5.39, 3.11, 14.03], [-5.39, -1.04, 15.49], [-5.39, 3.11, 16.23], [-3.59, 4.15, 16.96], [-5.39, 3.11, 18.43], [-3.59, 4.15, 19.16], [-5.39, -1.04, 19.89], [-3.59, 3.97, 21.4], [-5.36, -1.04, 22.11], [-5.49, 3.14, 23.03], [-5.23, -0.5, 24.09], [-5.29, 2.82, 25.09], [-3.59, 4.03, 25.22], [-8.98, -1.04, 6.67], [-0.0, 6.21, 7.47], [-7.18, -2.08, 8.21], [-8.98, 3.11, 9.61], [-7.19, -2.08, 10.36], [-8.98, -1.04, 11.09], [-7.19, -2.07, 12.56], [0.0, 2.07, 13.29], [0.0, 0.0, 14.03], [0.0, 2.07, 15.49], [0.0, 0.0, 16.23], [-7.19, -2.07, 16.96], [0.0, 0.0, 18.43], [-7.19, -2.07, 19.16], [0.0, 2.07, 19.89], [-7.17, -2.08, 21.33], [-8.95, -1.04, 22.05], [-8.89, 3.12, 22.86], [-8.83, -1.13, 24.63], [-0.17, 6.13, 25.0], [-6.21, -1.79, 26.01], [-1.79, 5.19, 6.67], [-1.8, 3.1, 7.47], [-8.98, 1.04, 8.21], [-1.8, 3.11, 9.61], [-0.0, 4.15, 10.36], [-1.8, 5.18, 11.09], [0.0, 4.15, 12.56], [-1.8, 5.19, 13.29], [-1.8, 3.11, 14.03], [-1.8, 5.19, 15.49], [-1.8, 3.11, 16.23], [0.0, 4.15, 16.96], [-1.8, 3.11, 18.43], [0.0, 4.15, 19.16], [-1.8, 5.19, 19.89], [-0.01, 4.14, 21.33], [-1.83, 5.19, 22.11], [-1.7, 3.14, 23.03], [-1.96, -0.5, 24.09], [-1.9, 2.82, 25.09], [-0.98, 4.43, 26.01], [-3.05, 4.32, 39.43], [-5.28, 2.77, 39.23], [-5.29, -1.9, 37.2], [-3.04, 2.76, 37.17], [-3.09, 4.32, 34.93], [-5.34, 2.76, 34.93], [-5.8, -1.89, 32.7], [-3.59, 2.77, 32.54], [-3.6, 4.32, 30.39], [-5.84, 2.77, 30.42], [-5.94, -1.9, 27.97], [-3.6, 2.8, 28.34], [-7.54, 1.21, 39.43], [-0.79, 2.77, 39.23], [-0.8, 4.32, 37.2], [-7.53, -0.35, 37.17], [-7.58, 1.21, 34.93], [-0.85, 2.76, 34.93], [-1.31, 4.33, 32.7], [-8.08, -0.34, 32.54], [-8.09, 1.21, 30.38], [-1.36, 2.77, 30.41], [-1.26, 4.32, 27.97], [-8.11, -0.33, 28.37], [-3.05, 1.21, 39.43], [-5.28, -0.35, 39.23], [-5.29, 1.21, 37.2], [-3.04, -0.35, 37.17], [-3.09, 1.21, 34.93], [-5.34, -0.35, 34.93], [-5.8, 1.21, 32.7], [-3.59, -0.34, 32.54], [-3.6, 1.23, 30.37], [-5.84, -0.34, 30.42], [-5.8, 1.21, 28.03], [-3.6, -0.38, 28.37], [-7.54, -1.9, 39.43], [-0.79, -0.35, 39.23], [-0.8, 1.21, 37.2], [-7.53, 2.76, 37.17], [-7.58, -1.9, 34.93], [-0.85, -0.35, 34.93], [-1.31, 1.22, 32.7], [-8.08, 2.77, 32.54], [-8.09, -1.9, 30.38], [-1.36, -0.34, 30.42], [-1.4, 1.21, 28.02], [-8.07, 2.78, 28.37]], "largest_force_eV_per_A": 0.04}, "run_times": ["structure search with the learned potential PET-MAD and D3 (153 atoms): 354 s on 16 vCPUs (AMD EPYC).", "r²SCAN+rVV10 potentials and edges of a bulk crystal in our DFT code (3 atoms): 3 s on 16 vCPUs (AMD EPYC).", "HSE06 band edges of a bulk crystal in our DFT code (3 atoms): 7 s on 16 vCPUs (Intel Xeon).", "r²SCAN+rVV10 relaxation of a slab in our DFT code, 3 runs (48 to 153 atoms): 69 to 984 s each on 16 vCPUs (AMD EPYC).", "r²SCAN+rVV10 single point of a slab in our DFT code (153 atoms): 321 s on 60 vCPUs (AMD EPYC).", "r²SCAN+rVV10 single point of a slab in our DFT code, 2 runs (48 to 105 atoms): 117 to 184 s each on 16 vCPUs (AMD EPYC, Intel Xeon)."]}